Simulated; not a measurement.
{"material": "amorphous Si₉₁Mg₉ oxide", "family": "silicate, aluminate and oxynitride glasses", "design": {"Al": 0, "Mg": 9, "Sr": 0, "La": 0, "Y": 0, "Sc": 0, "Ta": 0, "Ti": 0, "nitrogen": 0}, "nominal_atomic_percent": {"Si": 31.27, "Mg": 3.09, "O": 65.64}, "method": "One small cell of this glass, which a learned potential quenched from the melt. r²SCAN in the DFT code relaxed the atoms without spin, in a cell whose volume the potential had set, and HSE06 was run on the result. A gap lies between a cell's highest filled and lowest empty levels at Γ, so tail and defect states count. The formation energy is from the elements' crystals and O₂ and N₂ molecules, with no correction. The quench is many orders of magnitude faster than any real melt's, and the glass has no hydrogen or pores, so a deposited film may be denser or lighter. This composition may crystallise or unmix when it is really melted.", "check_against_measurements": "None of these values has been checked against measurements.", "atoms_in_the_cell": {"Mg": 2, "O": 52, "Si": 25}, "shows_crystalline_order": false, "formation_energy_ev_per_atom": -2.866, "r2scan_gap_ev": 5.06, "hse06_gap_ev": 6.172, "relaxation": {"converged": true, "steps": 7, "energy_change_ev": -0.084, "largest_force_left_ev_per_angstrom": 0.04}, "structure_from_the_learned_potential": {"cubic_cell_side_angstrom": 10.536, "positions_angstrom": {"Mg": [[4.35, 1.233, 4.719], [1.861, 5.644, 9.093]], "O": [[9.333, 5.484, 9.659], [3.973, 7.373, 4.078], [5.161, 3.335, 9.389], [0.025, 7.7, 0.828], [4.522, 3.7, 1.43], [8.199, 6.365, 7.52], [6.018, 1.744, 0.691], [6.644, 3.071, 2.822], [3.195, 9.828, 8.038], [2.336, 7.229, 10.049], [0.506, 0.746, 2.489], [8.603, 1.529, 1.752], [7.958, 3.653, 0.575], [8.492, 2.096, 5.015], [8.171, 3.524, 7.55], [2.743, 5.822, 2.371], [5.679, 9.444, 7.237], [1.002, 9.62, 9.534], [9.573, 10.096, 0.536], [2.915, 0.407, 3.785], [3.158, 2.003, 0.1], [4.173, 5.697, 9.42], [4.268, 3.215, 4.07], [6.361, 0.292, 4.836], [4.769, 8.192, 9.325], [4.5, 7.26, 1.247], [1.621, 3.841, 9.433], [0.132, 5.653, 2.501], [8.36, 6.182, 1.37], [3.63, 5.218, 5.626], [7.689, 0.468, 6.83], [6.676, 5.535, 9.946], [0.329, 6.543, 7.763], [9.242, 7.849, 3.091], [0.745, 1.06, 5.073], [1.723, 4.198, 4.053], [5.98, 5.014, 7.471], [3.998, 7.552, 6.816], [9.832, 7.759, 5.599], [0.959, 9.048, 7.024], [0.378, 1.814, 0.165], [10.484, 3.111, 6.393], [8.179, 4.659, 5.507], [1.789, 6.97, 5.596], [0.792, 9.229, 3.979], [9.337, 8.155, 9.159], [2.545, 2.772, 6.035], [8.858, 10.005, 4.519], [1.259, 1.056, 7.652], [4.914, 1.394, 6.587], [1.549, 3.612, 1.538], [5.314, 5.457, 3.073]], "Si": [[3.008, 3.895, 4.973], [8.903, 3.258, 6.078], [10.056, 0.949, 1.236], [4.151, 6.545, 2.668], [3.909, 7.147, 10.238], [7.542, 4.969, 7.01], [1.129, 1.987, 6.322], [9.73, 6.851, 1.943], [0.619, 7.59, 6.481], [9.818, 8.733, 4.288], [1.6, 10.063, 8.1], [10.293, 8.892, 10.284], [5.236, 3.865, 2.868], [1.672, 2.825, 0.103], [6.054, 0.313, 6.573], [3.395, 6.825, 5.513], [1.503, 4.823, 2.567], [8.077, 5.186, 0.144], [1.338, 0.237, 3.793], [7.967, 0.591, 5.207], [9.389, 6.664, 8.545], [7.32, 2.444, 1.449], [4.38, 8.749, 7.86], [4.673, 2.605, 0.222], [5.51, 4.866, 9.027]]}}, "structure_relaxed_by_dft": {"cubic_cell_side_angstrom": 10.536, "positions_angstrom": {"Mg": [[4.366, 1.204, 4.716], [1.815, 5.605, 9.088]], "O": [[9.387, 5.501, 9.663], [3.954, 7.411, 4.066], [5.184, 3.321, 9.389], [0.022, 7.713, 0.828], [4.527, 3.702, 1.421], [8.182, 6.369, 7.548], [6.03, 1.754, 0.692], [6.656, 3.099, 2.811], [3.209, 9.813, 8.058], [2.338, 7.18, 10.018], [0.497, 0.79, 2.522], [8.606, 1.536, 1.757], [7.997, 3.656, 0.571], [8.504, 2.087, 5.074], [8.175, 3.523, 7.593], [2.729, 5.854, 2.375], [5.68, 9.365, 7.192], [0.997, 9.635, 9.53], [9.589, 10.098, 0.57], [2.902, 0.421, 3.801], [3.174, 1.998, 0.09], [4.199, 5.673, 9.451], [4.285, 3.202, 4.064], [6.344, 0.327, 4.852], [4.765, 8.169, 9.323], [4.487, 7.264, 1.239], [1.642, 3.779, 9.35], [0.125, 5.668, 2.502], [8.365, 6.193, 1.359], [3.624, 5.223, 5.573], [7.635, 0.462, 6.858], [6.729, 5.512, 9.905], [0.319, 6.562, 7.754], [9.224, 7.871, 3.082], [0.729, 1.065, 5.109], [1.724, 4.15, 4.003], [5.982, 4.996, 7.46], [3.937, 7.534, 6.817], [9.816, 7.772, 5.597], [0.993, 9.052, 7.008], [0.396, 1.81, 0.167], [10.493, 3.123, 6.454], [8.202, 4.655, 5.543], [1.761, 6.948, 5.563], [0.776, 9.252, 3.997], [9.337, 8.18, 9.164], [2.541, 2.788, 6.026], [8.838, 10.011, 4.546], [1.294, 1.055, 7.664], [4.844, 1.312, 6.618], [1.566, 3.682, 1.451], [5.293, 5.474, 3.075]], "Si": [[3.007, 3.877, 4.937], [8.912, 3.251, 6.125], [10.066, 0.961, 1.251], [4.137, 6.566, 2.663], [3.901, 7.131, 10.233], [7.553, 4.96, 7.037], [1.134, 1.997, 6.346], [9.728, 6.866, 1.937], [0.617, 7.602, 6.467], [9.804, 8.748, 4.289], [1.622, 10.06, 8.103], [10.299, 8.909, 10.29], [5.236, 3.881, 2.856], [1.693, 2.816, 0.062], [6.016, 0.279, 6.588], [3.374, 6.833, 5.481], [1.503, 4.833, 2.541], [8.115, 5.187, 0.129], [1.333, 0.26, 3.819], [7.942, 0.586, 5.243], [9.387, 6.688, 8.553], [7.331, 2.46, 1.437], [4.373, 8.719, 7.86], [4.679, 2.602, 0.22], [5.525, 4.852, 9.028]]}}, "run_times": ["a learned potential's quench at 7 K/ps in LAMMPS, 4 melts to a run, 4 runs (399 to 401 atoms): 4,793 to 4,873 s each on 4 vCPUs (AMD EPYC).", "a learned potential's quench of 6 small cells in LAMMPS (79 atoms): 282 s on 4 vCPUs (AMD EPYC).", "r²SCAN relaxation, 6 runs (79 to 81 atoms): 19 to 45 s each on 16 vCPUs (AMD EPYC, Intel Xeon).", "r²SCAN single point, 6 runs (79 to 81 atoms): 5 to 12 s each on 16 vCPUs (AMD EPYC).", "HSE06 single point, 6 runs (79 to 81 atoms): 13 to 23 s each on 16 vCPUs (AMD EPYC, Intel Xeon)."]}